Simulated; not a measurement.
{"formula": "La5Rh3Ga2", "space_group": "I2_13", "property": "Bader charges", "method": {"name": "r²SCAN, with Bader's analysis of the density", "program": "our DFT code", "known_error": "In our tests on over 100 crystals, our DFT code's and VASP's mean charges of an element differed by 0.01 e in the median, and by about 0.3 e at most, in perchlorates, where our DFT code's match a calculation with all the electrons."}, "notes": ["Sites are numbered by element in the order of the structure's list, and are given only where an element's atoms differ by 0.05 e or more.", "A Bader charge is not an oxidation state: in a salt it's usually smaller, and in an alloy it also counts how the atoms share the space.", "Our own script averages the atoms' charges, and gives any maximum of the density on a bond between two like atoms of a non-metal or metalloid to those atoms.", "Electrons between the atoms, as in an electride, count as an atom's unless the density has a maximum there."], "caution": "The crystal's structure or ground state is in some doubt; see the notes after the results.", "values": {"mean_charges_e": {"La": 1.16, "Rh": -1.58, "Ga": -0.52}, "charges_of_unlike_sites_e": {"La1": 1.07, "La2": 1.22}, "mean_basin_volumes_Å3": {"La": 24.4, "Rh": 27.1, "Ga": 22.3}}, "structure": {"cell": {"a": 9.973}, "sites": [["La", "8a", 0.1094, 0.1094, 0.1094], ["La", "12b", 0.4469, 0, 0.25], ["Rh", "12b", 0.8733, 0, 0.25], ["Ga", "8a", 0.2975, 0.2975, 0.2975]], "relaxed_in": "r²SCAN", "starting_structure": "a guess, made by putting other elements into another crystal's structure, and relaxing or resizing it with learned potentials"}, "ground_state": {"method": "r²SCAN", "program": "our DFT code", "energy_above_hull_meV_per_atom": 0, "magnetic_order": "ferromagnetic", "kind_of_order_is_decided_in_this_method": false}, "notes_on_the_results": {"notes": ["The remaining notes are on the crystal's structure and ground state.", "The magnetic order is undecided, since the lowest states are too close to rank with confidence. DFT often gives a metal weak moments that the real one lacks, so this one's may not be real."]}, "run_times": {"this_property": ["Our DFT code, r²SCAN single point with Bader charges (20 atoms, 6×6×6 k-mesh, spin-polarised): 48 s on 16 vCPUs (AMD EPYC)."]}}